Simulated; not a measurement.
{"material": "Cmc2₁ Zn₂PN₃(100) on R3m MoS₂(0001)", "family": "junctions of semiconductors and insulators", "design": {"substrate": "MoS2 R3m", "film": "Zn2PN3", "fit": 1}, "method": "One abrupt interface between two stoichiometric slabs in vacuum, at 0 K, with the film strained to the substrate. Indices are on the axes of each space group's standard setting. Each crystal was relaxed beforehand in r²SCAN+rVV10 in VASP. The learned potential PET-MAD ranked its faces and endings, and with D3 chose the arrangement, and but for magnetic metals and some other magnets set the film's thinning and inner displacements and each slab's far face, which DFT holds as they are. r²SCAN+rVV10 in our DFT code (PAW, 480 eV, dipole correction) relaxed up to 6 Å on each side of the interface, and the same atoms of each slab alone, for up to three pairs of endings. The values are those of the pair with the highest work of separation less the cost of its two cuts, which is the potential's less what the bare slabs gain in DFT. Band edges are those of the unstrained bulk crystals in HSE06, plus any spin–orbit shift from r²SCAN in VASP, lined up by the atoms' potentials in each slab's middle, and followed to the interface along any field there.", "check_against_measurements": {"summary": "The valence offsets were compared with published measurements on 103 pairs, whatever face was measured, and the conduction offsets on 40, many of them derived from measured gaps. They were 0.91 and 0.93 eV off (root mean square). Half of the valence offsets were within 0.38 eV, but 19 missed by over 1 eV, and the worst by 3.9 eV. Sorted afterwards, those with a face that is said to be made neutral by a partly filled plane, or with a warning of a field, did no better than predicting no change, and those with a gap of over 6 eV were about 1.2 eV off. The work and the dipole are unchecked. About a fifth of the library was added after this comparison: most of its magnets, ordered alloys and semimetals, every crystal of over 24 atoms, and those with Pr, Nd or a noble gas.", "properties": {"valence offset": {"bar": "missed, with a mean error in a change of 0.92 eV, against a bar of 0.35 and 1.76 for predicting no change", "least_change_taken_as_resolved": "0.95 eV"}, "conduction offset": {"bar": "missed, with a mean error in a change of 0.70 eV, against a bar of 0.35 and 1.42 for predicting no change", "least_change_taken_as_resolved": "0.95 eV"}}}, "known_limit": "Our DFT code often warns that a k-mesh, which is shifted off Γ, lacks the crystal's symmetry. For 107 bulk crystals with that warning, the HSE06 gaps were within 0.1 eV of VASP's. Its effect on the slabs is untested.", "warnings": ["Nothing tests how far the two crystals would react in time, or whether this interface could be grown. Other faces, endings or oxygen contents can give very different values."], "substrate": {"formula": "MoS2", "space_group": "R3m", "lattice_lengths_A": [3.178, 3.178, 18.608], "face": "(0001)", "cells_in_the_ending": 1, "outer_planes_before_relaxing": "S, Mo at 1.6 Å", "on_the_relaxed_bare_face": "each element's outermost atom lies at a depth of 0.0 Å for S and 1.6 Å for Mo", "hse06_gap_eV": 1.41, "r2scan_rvv10_gap_without_spin_orbit_coupling_eV": 1.02, "spin_orbit_coupling_included": true, "bare_ionisation_energy_eV": 5.74, "bare_electron_affinity_eV": 4.33}, "film": {"formula": "Zn2PN3", "space_group": "Cmc2_1", "lattice_lengths_A": [9.309, 5.438, 4.92], "face": "(100)", "cells_in_the_ending": 1, "outer_planes_before_relaxing": "Zn₂N₂, P₂N₂ at 1.5 Å, Zn₂N₂ at 3.0 Å", "on_the_relaxed_bare_face": "each element's outermost atom lies at a depth of 0.0 Å for N, 0.1 Å for Zn and 1.4 Å for P", "note": "The lattice lengths are the unstrained crystal's, and the bare levels the strained film's.", "hse06_gap_eV": 4.21, "r2scan_rvv10_gap_without_spin_orbit_coupling_eV": 3.13, "spin_orbit_coupling_included": true, "bare_ionisation_energy_eV": 5.99, "bare_electron_affinity_eV": 1.77}, "fit": "2 cells of Zn₂PN₃(100) on 6 of MoS₂(0001), with [010] along [10-10], in 52.5 Å² and 168 atoms; the film is strained by +1.2% and −3.1% in the plane and +0.7% along its normal", "values": {"valence_offset_eV": -0.02, "conduction_offset_eV": 2.78, "work_of_separation_J_per_m2": 0.44, "shortest_distance_across_A": 2.74, "interface_dipole_eV": 0.23, "alignment": "between types I and II, as the two valence edges are nearly level"}, "standard_errors": {}, "definitions": {"valence_offset_eV": "The film's valence edge less the substrate's.", "conduction_offset_eV": "The film's conduction edge less the substrate's.", "work_of_separation_J_per_m2": "The energy to part the interface into two relaxed slabs, with the film still strained.", "shortest_distance_across_A": "The shortest distance between an atom of the substrate and one of the film.", "interface_dipole_eV": "How far joining raises the film's levels against the substrate's, from where a common vacuum level puts them."}, "search": ["the learned potential PET-MAD, with D3's dispersion, relaxed 32 placings, and has a work of separation of 0.60 J/m² for this one", "MoS₂ ends, before relaxing and in one cell of its face, in S, Mo at 1.6 Å", "Zn₂PN₃ ends, before relaxing and in one cell of its face, in Zn₂N₂, P₂N₂ at 1.5 Å, Zn₂N₂ at 3.0 Å"], "other_endings": [], "bonding": "shortest distance across 2.74 Å (Zn–S, the film's atom first); contacts within 1.17 times their covalent radii and 0.7 Å of both atoms' shortest: none", "structure": {"cell_A": [[0.0, 5.504, 0.0], [-9.533, 0.0, 0.0], [0.0, 0.0, 56.0]], "symbols": "S Mo S S Mo S S Mo S S Mo S S Mo S S Mo S S Mo S S Mo S S Mo S S Mo S S Mo S S Mo S S Mo S S Mo S S Mo S S Mo S S Mo S S Mo S S Mo S S Mo S S Mo S S Mo S S Mo S S Mo S Zn Zn N N P P N N N N Zn Zn Zn Zn N N P P N N N N Zn Zn Zn Zn N N P P N N N N Zn Zn Zn Zn N N P P N N N N Zn Zn Zn Zn N N P P N N N N Zn Zn Zn Zn N N P P N N N N Zn Zn Zn Zn N N P P N N N N Zn Zn Zn Zn N N P P N N N N Zn Zn", "substrate_atoms": 72, "positions_from_the_learned_potential_A": [[-4.77, 0.93, 7.43], [-4.77, 2.76, 8.98], [-4.77, 0.93, 10.53], [-6.36, 0.0, 13.57], [-6.36, 1.83, 15.12], [-6.36, 0.0, 16.68], [-6.36, 1.83, 19.77], [-4.77, 0.92, 21.33], [-6.36, 1.83, 22.88], [-4.76, 0.93, 25.98], [-4.76, 2.75, 27.56], [-4.74, 0.89, 29.09], [-6.36, 3.68, 7.43], [-6.36, 0.01, 8.98], [-6.36, 3.68, 10.53], [-7.94, 2.75, 13.57], [-7.94, 4.59, 15.12], [-7.94, 2.75, 16.68], [-7.94, 4.59, 19.77], [-6.36, 3.67, 21.33], [-7.94, 4.59, 22.88], [-6.31, 3.67, 25.95], [-6.36, 5.49, 27.51], [-6.43, 3.65, 29.06], [-1.59, 0.93, 7.43], [-1.59, 2.76, 8.98], [-1.59, 0.93, 10.53], [-3.18, 0.0, 13.57], [-3.18, 1.83, 15.12], [-3.18, 0.0, 16.68], [-3.18, 1.83, 19.77], [-1.59, 0.92, 21.33], [-3.18, 1.83, 22.88], [-1.61, 0.9, 25.85], [-1.56, 2.74, 27.4], [-1.51, 0.93, 28.95], [-3.18, 3.68, 7.43], [-3.18, 0.01, 8.98], [-3.18, 3.68, 10.53], [-4.77, 2.75, 13.57], [-4.77, 4.59, 15.12], [-4.77, 2.75, 16.68], [-4.77, 4.59, 19.77], [-3.18, 3.67, 21.33], [-4.77, 4.59, 22.88], [-3.21, 3.67, 25.94], [-3.15, 5.5, 27.5], [-3.08, 3.65, 29.03], [-7.95, 0.93, 7.43], [-7.95, 2.76, 8.98], [-7.95, 0.93, 10.53], [-0.0, 0.0, 13.57], [-0.0, 1.83, 15.12], [-9.53, 0.0, 16.68], [-0.0, 1.83, 19.77], [-7.94, 0.92, 21.33], [-9.53, 1.83, 22.88], [-7.89, 0.9, 25.87], [-7.94, 2.74, 27.42], [-8.0, 0.92, 28.98], [-0.0, 3.68, 7.43], [-0.0, 0.01, 8.98], [-0.0, 3.68, 10.53], [-1.59, 2.75, 13.57], [-1.59, 4.59, 15.12], [-1.59, 2.75, 16.68], [-1.59, 4.59, 19.77], [-0.0, 3.67, 21.33], [-1.59, 4.59, 22.88], [-9.51, 3.65, 25.82], [-9.52, 5.5, 27.37], [-9.53, 3.68, 28.92], [-5.1, 2.93, 48.5], [-7.48, 1.37, 48.5], [-6.99, 3.25, 48.57], [-4.61, 1.05, 48.57], [-4.99, 0.29, 47.21], [-7.37, 4.01, 47.21], [-6.67, 0.05, 47.19], [-4.29, 4.25, 47.19], [-4.6, 1.06, 45.84], [-6.98, 3.24, 45.84], [-7.39, 1.28, 45.6], [-5.0, 3.02, 45.6], [-5.0, 0.26, 44.05], [-7.38, 4.04, 44.05], [-6.97, 0.49, 43.84], [-4.59, 3.82, 43.84], [-4.99, 3.03, 42.49], [-7.37, 1.27, 42.49], [-6.67, 2.8, 42.49], [-4.29, 1.5, 42.49], [-4.59, 3.82, 41.14], [-6.97, 0.48, 41.15], [-7.38, 4.04, 40.94], [-4.99, 0.26, 40.94], [-4.99, 3.02, 39.35], [-7.37, 1.28, 39.35], [-6.97, 3.24, 39.15], [-4.59, 1.06, 39.15], [-4.99, 0.28, 37.8], [-7.37, 4.02, 37.8], [-6.67, 0.05, 37.8], [-4.29, 4.25, 37.8], [-4.6, 1.07, 36.46], [-6.98, 3.23, 36.47], [-7.38, 1.28, 36.24], [-5.0, 3.02, 36.23], [-5.0, 0.27, 34.66], [-7.39, 4.03, 34.67], [-6.98, 0.48, 34.48], [-4.58, 3.82, 34.48], [-4.98, 3.07, 33.09], [-7.34, 1.24, 33.09], [-6.66, 2.79, 33.13], [-4.27, 1.52, 33.1], [-4.64, 3.86, 31.76], [-6.94, 0.47, 31.76], [-7.35, 4.06, 31.63], [-5.02, 0.29, 31.6], [-0.33, 2.93, 48.5], [-2.71, 1.37, 48.5], [-2.22, 3.25, 48.57], [-9.37, 1.05, 48.57], [-0.22, 0.29, 47.21], [-2.6, 4.01, 47.21], [-1.9, 0.05, 47.19], [-9.05, 4.25, 47.19], [-9.37, 1.06, 45.84], [-2.22, 3.24, 45.84], [-2.62, 1.28, 45.6], [-0.24, 3.02, 45.6], [-0.23, 0.26, 44.05], [-2.61, 4.04, 44.05], [-2.21, 0.49, 43.84], [-9.36, 3.82, 43.84], [-0.22, 3.03, 42.49], [-2.6, 1.27, 42.49], [-1.91, 2.8, 42.49], [-9.06, 1.5, 42.49], [-9.36, 3.82, 41.14], [-2.21, 0.48, 41.15], [-2.61, 4.04, 40.94], [-0.23, 0.26, 40.94], [-0.23, 3.02, 39.35], [-2.61, 1.28, 39.35], [-2.21, 3.24, 39.15], [-9.36, 1.06, 39.15], [-0.22, 0.28, 37.8], [-2.6, 4.02, 37.8], [-1.91, 0.05, 37.8], [-9.06, 4.25, 37.8], [-9.36, 1.07, 36.47], [-2.22, 3.23, 36.46], [-2.62, 1.28, 36.24], [-0.24, 3.01, 36.25], [-0.22, 0.27, 34.68], [-2.59, 4.04, 34.66], [-2.21, 0.5, 34.47], [-9.38, 3.8, 34.49], [-0.19, 3.04, 33.09], [-2.6, 1.25, 33.08], [-1.89, 2.8, 33.06], [-9.04, 1.5, 33.11], [-9.28, 3.84, 31.78], [-2.23, 0.44, 31.76], [-2.72, 4.05, 31.63], [-0.31, 0.18, 31.77]], "relaxed_positions_A": [[-4.77, 0.93, 7.43], [-4.77, 2.76, 8.98], [-4.77, 0.93, 10.53], [-6.36, 0.0, 13.57], [-6.36, 1.83, 15.12], [-6.36, 0.0, 16.68], [-6.36, 1.83, 19.77], [-4.77, 0.92, 21.33], [-6.36, 1.83, 22.88], [-4.77, 0.94, 25.96], [-4.76, 2.76, 27.53], [-4.75, 0.9, 29.08], [-6.36, 3.68, 7.43], [-6.36, 0.01, 8.98], [-6.36, 3.68, 10.53], [-7.94, 2.75, 13.57], [-7.94, 4.59, 15.12], [-7.94, 2.75, 16.68], [-7.94, 4.59, 19.77], [-6.36, 3.67, 21.33], [-7.94, 4.59, 22.88], [-6.32, 3.68, 25.94], [-6.36, 5.51, 27.5], [-6.4, 3.66, 29.05], [-1.59, 0.93, 7.43], [-1.59, 2.76, 8.98], [-1.59, 0.93, 10.53], [-3.18, 0.0, 13.57], [-3.18, 1.83, 15.12], [-3.18, 0.0, 16.68], [-3.18, 1.83, 19.77], [-1.59, 0.92, 21.33], [-3.18, 1.83, 22.88], [-1.61, 0.91, 25.86], [-1.57, 2.76, 27.4], [-1.53, 0.94, 28.96], [-3.18, 3.68, 7.43], [-3.18, 0.01, 8.98], [-3.18, 3.68, 10.53], [-4.77, 2.75, 13.57], [-4.77, 4.59, 15.12], [-4.77, 2.75, 16.68], [-4.77, 4.59, 19.77], [-3.18, 3.67, 21.33], [-4.77, 4.59, 22.88], [-3.21, 3.68, 25.92], [-3.16, 5.51, 27.48], [-3.1, 3.67, 29.02], [-7.95, 0.93, 7.43], [-7.95, 2.76, 8.98], [-7.95, 0.93, 10.53], [0.0, 0.0, 13.57], [0.0, 1.83, 15.12], [-9.53, 0.0, 16.68], [0.0, 1.83, 19.77], [-7.94, 0.92, 21.33], [-9.53, 1.83, 22.88], [-7.9, 0.92, 25.88], [-7.94, 2.75, 27.43], [-7.99, 0.93, 28.99], [-0.0, 3.68, 7.43], [-0.0, 0.01, 8.98], [-0.0, 3.68, 10.53], [-1.59, 2.75, 13.57], [-1.59, 4.59, 15.12], [-1.59, 2.75, 16.68], [-1.59, 4.59, 19.77], [0.0, 3.67, 21.33], [-1.59, 4.59, 22.88], [-9.52, 3.66, 25.84], [-9.52, 5.51, 27.38], [-9.54, 3.68, 28.93], [-5.09, 2.92, 48.56], [-7.47, 1.37, 48.56], [-6.98, 3.24, 48.63], [-4.6, 1.05, 48.63], [-4.98, 0.29, 47.27], [-7.36, 4.0, 47.28], [-6.66, 0.04, 47.25], [-4.28, 4.25, 47.25], [-4.59, 1.06, 45.9], [-6.97, 3.23, 45.9], [-7.38, 1.28, 45.67], [-5.0, 3.01, 45.66], [-4.99, 0.26, 44.12], [-7.37, 4.03, 44.12], [-6.97, 0.48, 43.9], [-4.58, 3.81, 43.9], [-4.98, 3.03, 42.55], [-7.36, 1.27, 42.55], [-6.67, 2.8, 42.55], [-4.28, 1.5, 42.55], [-4.58, 3.81, 41.21], [-6.97, 0.48, 41.21], [-7.37, 4.03, 41.0], [-4.99, 0.26, 41.0], [-4.99, 3.01, 39.42], [-7.37, 1.28, 39.42], [-6.97, 3.23, 39.21], [-4.58, 1.06, 39.21], [-4.98, 0.27, 37.86], [-7.36, 4.02, 37.86], [-6.67, 0.04, 37.86], [-4.28, 4.25, 37.86], [-4.59, 1.06, 36.51], [-6.97, 3.23, 36.52], [-7.38, 1.28, 36.31], [-5.0, 3.01, 36.31], [-5.0, 0.26, 34.73], [-7.39, 4.03, 34.74], [-6.98, 0.48, 34.53], [-4.58, 3.81, 34.52], [-4.98, 3.05, 33.15], [-7.34, 1.25, 33.15], [-6.65, 2.79, 33.18], [-4.27, 1.51, 33.16], [-4.62, 3.83, 31.8], [-6.95, 0.47, 31.8], [-7.39, 4.08, 31.77], [-5.03, 0.25, 31.73], [-0.32, 2.92, 48.56], [-2.7, 1.37, 48.56], [-2.22, 3.24, 48.63], [-9.37, 1.05, 48.63], [-0.21, 0.29, 47.27], [-2.59, 4.0, 47.28], [-1.89, 0.04, 47.25], [-9.04, 4.25, 47.25], [-9.36, 1.06, 45.9], [-2.21, 3.23, 45.9], [-2.61, 1.28, 45.67], [-0.23, 3.01, 45.66], [-0.22, 0.26, 44.12], [-2.6, 4.03, 44.12], [-2.2, 0.48, 43.9], [-9.35, 3.81, 43.9], [-0.21, 3.03, 42.55], [-2.6, 1.27, 42.55], [-1.9, 2.8, 42.55], [-9.05, 1.5, 42.55], [-9.35, 3.81, 41.21], [-2.2, 0.48, 41.21], [-2.6, 4.03, 41.0], [-0.22, 0.26, 41.0], [-0.22, 3.01, 39.42], [-2.6, 1.28, 39.42], [-2.2, 3.23, 39.21], [-9.35, 1.06, 39.21], [-0.21, 0.27, 37.86], [-2.6, 4.02, 37.86], [-1.9, 0.04, 37.86], [-9.05, 4.25, 37.86], [-9.36, 1.06, 36.52], [-2.21, 3.23, 36.51], [-2.62, 1.28, 36.31], [-0.23, 3.01, 36.32], [-0.23, 0.26, 34.75], [-2.61, 4.03, 34.74], [-2.2, 0.49, 34.53], [-9.37, 3.8, 34.53], [-0.2, 3.03, 33.15], [-2.6, 1.25, 33.15], [-1.88, 2.79, 33.14], [-9.03, 1.49, 33.16], [-9.32, 3.82, 31.82], [-2.22, 0.45, 31.81], [-2.7, 4.06, 31.77], [-0.31, 0.18, 31.85]], "largest_force_eV_per_A": 0.047}, "run_times": ["structure search with the learned potential PET-MAD and D3 (168 atoms): 343 s on 16 vCPUs (AMD EPYC).", "r²SCAN+rVV10 potentials and edges of a bulk crystal in our DFT code, 2 runs (3 to 12 atoms): 5 to 9 s each on 16 vCPUs (AMD EPYC).", "HSE06 band edges of a bulk crystal in our DFT code, 2 runs (3 to 12 atoms): 9 to 17 s each on 16 vCPUs (AMD EPYC).", "r²SCAN+rVV10 relaxation of a slab in our DFT code, 3 runs (72 to 168 atoms): 45 to 580 s each on 16 vCPUs (Intel Xeon).", "r²SCAN+rVV10 single point of a slab in our DFT code, 3 runs (72 to 168 atoms): 24 to 121 s each on 16 vCPUs (AMD EPYC)."]}